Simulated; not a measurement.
{"series": "Ordered monolayers: R = ethyl; bare wurtzite ZnO(10-10); 2.98 molecules per nm²", "what_changes": "the head", "about": "These values are gathered from the members' own records, and the series may have further members that aren't given here. A pair of members is compared in the methods that have both. The methods disagree on it if two put it in opposite orders, each by more than any stated margin, and it's otherwise too close to tell if one is within that margin. Signs are counted likewise. A percentage is null where the mean size is within the margin. Agreement between methods doesn't show that they're right.", "quantities": [{"quantity": "the energy of the equation, per molecule, in eV", "methods_and_checks": ["Plane-wave PAW DFT in VASP 6.6.1, at 0 K with no vibrations. rev-vdW-DF2 relaxed the structures, and r²SCAN+rVV10, optB88-vdW and BEEF-vdW are single points on those. These calculations missed our marks against measured monolayers, as their changes of work function are off by 69 to 87%, mostly too negative, and their energies are unchecked. A second, harder search of 55 random layers found a packing over 0.1 eV lower for 3 of them, by up to 0.3 eV (16%). It moved their changes of work function, which depend strongly on the packing, by about 0.14 eV (12%) on average, and by up to 1.6 eV."], "members": [{"member": "R–COOH → RCOO* + H*", "rev-vdW-DF2": -2.42, "r²SCAN+rVV10": -2.66, "optB88-vdW": -2.62, "BEEF-vdW": -2.26}, {"member": "R–PO(OH)₂ → RPO₃H* + H*", "rev-vdW-DF2": -3.43, "r²SCAN+rVV10": -3.73, "optB88-vdW": -3.64, "BEEF-vdW": -3.06}, {"member": "R–SH → RS* + H*", "rev-vdW-DF2": -2.01, "r²SCAN+rVV10": -2.18, "optB88-vdW": -2.13, "BEEF-vdW": -1.85}], "agreement": {"margin": 0.1, "all methods": {"on_each_member's_sign": {"agree": 3, "disagree": 0}, "on_each_pair's_order": {"agree": 3, "disagree": 0}}, "r²SCAN+rVV10 against rev-vdW-DF2": {"on_each_member's_sign": {"agree": 3, "disagree": 0}, "on_each_pair's_order": {"agree": 3, "disagree": 0}, "mean_difference": -0.237, "mean_absolute_difference_as_percent_of_the_mean_size": 9.0, "mean_absolute_difference_in_changes_between_members_as_percent_of_their_mean_size": 9.2}, "optB88-vdW against rev-vdW-DF2": {"on_each_member's_sign": {"agree": 3, "disagree": 0}, "on_each_pair's_order": {"agree": 3, "disagree": 0}, "mean_difference": -0.177, "mean_absolute_difference_as_percent_of_the_mean_size": 6.7, "mean_absolute_difference_in_changes_between_members_as_percent_of_their_mean_size": 6.3}, "BEEF-vdW against rev-vdW-DF2": {"on_each_member's_sign": {"agree": 3, "disagree": 0}, "on_each_pair's_order": {"agree": 3, "disagree": 0}, "mean_difference": 0.23, "mean_absolute_difference_as_percent_of_the_mean_size": 8.8, "mean_absolute_difference_in_changes_between_members_as_percent_of_their_mean_size": 14.8}}}, {"quantity": "the change of work function, in eV", "methods_and_checks": ["Plane-wave PAW DFT in VASP 6.6.1, at 0 K with no vibrations. rev-vdW-DF2 relaxed the structures, and r²SCAN+rVV10, optB88-vdW and BEEF-vdW are single points on those. These calculations missed our marks against measured monolayers, as their changes of work function are off by 69 to 87%, mostly too negative, and their energies are unchecked. A second, harder search of 55 random layers found a packing over 0.1 eV lower for 3 of them, by up to 0.3 eV (16%). It moved their changes of work function, which depend strongly on the packing, by about 0.14 eV (12%) on average, and by up to 1.6 eV."], "members": [{"member": "R–COOH → RCOO* + H*", "rev-vdW-DF2": -1.15, "r²SCAN+rVV10": -1.1, "optB88-vdW": -1.15, "BEEF-vdW": -1.04}, {"member": "R–PO(OH)₂ → RPO₃H* + H*", "rev-vdW-DF2": -0.59, "r²SCAN+rVV10": -0.5, "optB88-vdW": -0.59, "BEEF-vdW": -0.47}, {"member": "R–SH → RS* + H*", "rev-vdW-DF2": -1.13, "r²SCAN+rVV10": -1.08, "optB88-vdW": -1.12, "BEEF-vdW": -1.02}], "agreement": {"margin": 0.3, "all methods": {"on_each_member's_sign": {"agree": 3, "disagree": 0}, "on_each_pair's_order": {"agree": 2, "disagree": 0, "too_close_to_tell": 1}}, "r²SCAN+rVV10 against rev-vdW-DF2": {"on_each_member's_sign": {"agree": 3, "disagree": 0}, "on_each_pair's_order": {"agree": 2, "disagree": 0, "too_close_to_tell": 1}, "mean_difference": 0.0633, "mean_absolute_difference_as_percent_of_the_mean_size": 6.6, "mean_absolute_difference_in_changes_between_members_as_percent_of_their_mean_size": 7.1}, "optB88-vdW against rev-vdW-DF2": {"on_each_member's_sign": {"agree": 3, "disagree": 0}, "on_each_pair's_order": {"agree": 2, "disagree": 0, "too_close_to_tell": 1}, "mean_difference": 0.00333, "mean_absolute_difference_as_percent_of_the_mean_size": 0.3, "mean_absolute_difference_in_changes_between_members_as_percent_of_their_mean_size": 1.8}, "BEEF-vdW against rev-vdW-DF2": {"on_each_member's_sign": {"agree": 3, "disagree": 0}, "on_each_pair's_order": {"agree": 2, "disagree": 0, "too_close_to_tell": 1}, "mean_difference": 0.113, "mean_absolute_difference_as_percent_of_the_mean_size": 11.8, "mean_absolute_difference_in_changes_between_members_as_percent_of_their_mean_size": 1.8}}}]}